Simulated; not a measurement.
{"property": "local vibrational modes of a defect", "host": "β-Ga₂O₃", "formula": "Ga2O3", "defect": "Be on a site of Ga paired with an interstitial H", "symbol": "Be_Ga–H_i", "charge": "0", "space_group_of_the_host": "C2/m", "series": ["Local modes of an interstitial H paired with another defect, in β-Ga₂O₃", "Local modes of Be_Ga–H_i in β-Ga₂O₃, by charge", "Local modes of Be_Ga–H_i(0) across hosts"], "method": "Every value is calculated by DFT, and not measured, in the plane-wave PAW program VASP 6.6.1, and is in the meta-GGA r²SCAN unless it's under another method's name. The cell has 80 sites, on the lattice of r²SCAN in our DFT code, with one mean-value k-point, a cutoff of 500 eV and the PAW files Be, Ga_d_GW, H_GW and O_GW_new. Each run began with a rough one in PBEsol. The form and spin that it starts from were the lowest at this charge in HSE06, in a search of many sites, shapes and spins in our DFT code, on an earlier build, in which this charge is stable for some Fermi levels. That leaves out states whose carrier spreads into the host's bands. Such a search misses a lower form in about 4% of cases. r²SCAN relaxed that start, and moved each light atom (H#1 and Be#2) by ±0.02 Å along three axes. The other force constants began as the perfect supercell's in r²SCAN, with guessed springs for new bonds. Those that a local mode needs were then calculated, by further moves along it, until at least 95% of it lay along calculated moves. That analysis is by our own code. To compare methods, the screened hybrid HSE06 and the GGAs PBEsol and RPBE were each set to relax the defect in that cell, and to move it there along the highest of those modes, up to three (only the highest of a degenerate set), allowing for a small change in their shape. All keep that one lattice. Each method's own would change its values. A stretch's anharmonic levels solve Schrödinger's equation on r²SCAN's curve along that mode alone. That leaves out its coupling to bends, rotation and the neighbours' own motion, which matters most for H between two atoms or in a strong hydrogen bond. There is no dispersion term, spin–orbit coupling, temperature or zero-point expansion of the lattice.", "lab_check": "For modes of H, r²SCAN passed a check against 43 measured lines, mostly stretches, in Si, Ge, III–V and II–VI compounds and oxides. Taking the anharmonic fundamental where one is given, it was 3.3% off on average and 12% at worst, and its changes between defects in one host were 15% off, with the right sign in all 61 that were over 3%. Ten of those stretches have only a harmonic value, which was 5% too high on average. With the same anharmonic shifts, HSE06 was about 4% off (mostly too high), PBEsol 6% (mostly too low) and RPBE 3%. For modes of heavier atoms, r²SCAN passed a check against 45 measured lines in semiconductors, with none in an oxide. It found no mode for one. Its harmonic values of the rest were 2.0% off on average and 9% at worst, and its changes between defects in one host were 8% off, with the right sign in 269 of the 270 that were over 3%. HSE06 was about 2% off, and PBEsol and RPBE 3 to 4% too low. Over both H and heavier atoms, 45 isotope shifts were 4.6% off. Most of the measured lines were read in abstracts, reviews and tables, and no mode in a gap of the host's bands was among them.", "known_error": "In 95 defects in oxides, nitrides and other crystals with wide gaps, a cell of about twice this size changed local modes by 0.5% on average and 2.6% at most, but for one that relaxed otherwise. A 2×2×2 k-mesh changed those of about 120 defects by 0.2% on average and 3% at most. Harder PAW files at 950 eV changed 115 defects' modes by 0.5% on average and 7% at most. Moving every atom changed three defects' by at most 0.2%. A mode near a band's edge can count as local in one cell and not in another, and one can be missed if it's weakly localised, above all in a gap, or if it lies mostly on a displaced neighbour. Under 1,000 cm⁻¹ HSE06's values, which come from its forces, are now and then rough. ", "definitions": "A local mode here lies outside the perfect crystal's phonon bands (over 1% above their top, or in a gap and 2.5% clear of them), and has at least 30% of its kinetic energy on the light atoms and their neighbours. The defect's other atoms may have modes of their own, which are given apart, and only where they were calculated and lie over 2% above the bands. The point group is that of the atoms within about 3 Å of the defect, to 0.05 Å. Modes that it makes degenerate are given as one, at their mean, since the cell's shape and its k-points can split them, and can lower the point group too. Wavenumbers are harmonic unless they're called anharmonic, and are for each element's commonest isotope. Whether a mode shows in infrared absorption or Raman scattering isn't calculated. A light atom's force constants and own wavenumbers are with every other atom held, along its three principal axes, and aren't lines of a spectrum. Its quartiles are those of the wavenumbers among which its kinetic energy along that axis is shared once all atoms move. Inside the host's bands these are rough, since they rest mostly on the perfect crystal's force constants, and are no sharp lines. A small v is a vacancy.", "structure_in_r²SCAN": {"shape": "One H lies between the sites, with 1 O at 0.97 Å. One Be lies on a 4-fold site of Ga, with 4 O at 1.60 to 1.93 Å. Those two atoms are 2.23 Å apart.", "point_group": "Cs", "atoms_Å": {"H#1": "0.000 0.000 0.000", "Be#2": "-1.520 0.006 -1.628", "O#3": "-0.946 0.004 0.215", "O#4": "-2.345 -1.365 -1.692", "O#5": "-2.345 1.377 -1.687", "O#6": "-0.149 0.007 -2.625", "O#7": "1.470 -1.503 -0.798"}, "largest_force_left_eV/Å": 0.003}, "electrons_in_r²SCAN": {"net_spin_μB": 0, "least_gap_within_one_spin_at_the_k_point_eV": 3.93, "energies_of_other_net_spins_above_it_unrelaxed_eV": {"2 μB": 3.94}}, "top_of_the_host's_phonon_bands_in_r²SCAN": "809 cm⁻¹, from the force constants of a perfect cell of 170 sites. Those lack the long-range field of the longest longitudinal optical waves, which may lie higher, or in a gap. Without that field a gap among the optical bands can also close, and a mode in it then isn't listed.", "local_modes": [{"r²SCAN_wavenumber_cm⁻¹": 3670, "degeneracy": 1, "lies": "354% above the host's phonon bands", "motion": "It mainly stretches O#3–H#1.", "shares_of_its_kinetic_energy": {"H#1": 0.94, "O#3": 0.06}, "moves_for_a_longest_of_1": {"H#1": "0.98 0.00 -0.21", "O#3": "-0.06 0.00 0.01"}, "changes_of_bonds_with_those_moves": {"H#1–O#3": 1.06}, "isotopes_in_r²SCAN": [{"change": "D in place of H at H#1", "wavenumber_cm⁻¹": 2669, "shift_cm⁻¹": -1001.2, "ratio_of_H's_to_D's": 1.375}, {"change": "¹⁸O in place of ¹⁶O at O#3", "wavenumber_cm⁻¹": 3659, "shift_cm⁻¹": -11.5}], "anharmonic_in_r²SCAN": {"fundamental_cm⁻¹": 3501, "change_from_the_harmonic_%": -4.6, "first_overtone_cm⁻¹": 6826, "fundamental_with_D_cm⁻¹": 2580, "ratio_of_H's_to_D's": 1.357, "change_in_O#3–H#1_in_Å_and_energy_in_eV": ["-0.251 2.916", "-0.125 0.503", "0.000 0.000", "0.125 0.278", "0.251 0.857", "0.376 1.506"]}, "by_method_cm⁻¹": {"r²SCAN": 3670, "HSE06": 3750, "PBEsol": 3494, "RPBE": 3587}, "methods'_range_as_%_of_their_mean": 7.1}, {"r²SCAN_wavenumber_cm⁻¹": 941, "degeneracy": 1, "lies": "16% above the host's phonon bands", "motion": "H#1 moves across its bond to O#3: a bend, or wag.", "shares_of_its_kinetic_energy": {"H#1": 0.84, "Be#2": 0.09, "O#3": 0.03}, "moves_for_a_longest_of_1": {"H#1": "-0.21 0.00 -0.98", "Be#2": "0.11 0.00 0.01"}, "isotopes_in_r²SCAN": [{"change": "D in place of H at H#1", "no_value": "It then mixes with other modes, or no longer counts as local."}, {"change": "¹⁸O in place of ¹⁶O at O#3", "wavenumber_cm⁻¹": 940, "shift_cm⁻¹": -1.5}], "by_method_cm⁻¹": {"r²SCAN": 941, "HSE06": 945, "PBEsol": 932, "RPBE": 959}, "methods'_range_as_%_of_their_mean": 2.9}, {"r²SCAN_wavenumber_cm⁻¹": 857, "degeneracy": 1, "lies": "6% above the host's phonon bands, but so near them that the longest longitudinal optical waves, which the cell lacks, may reach it", "shares_of_its_kinetic_energy": {"Be#2": 0.65, "O#5": 0.11, "O#4": 0.11}, "moves_for_a_longest_of_1": {"H#1": "0.01 0.41 0.05", "Be#2": "0.00 1.00 0.00", "O#3": "0.00 -0.07 0.00", "O#4": "-0.05 -0.31 0.01", "O#5": "0.04 -0.31 -0.01", "O#6": "0.00 -0.09 0.00"}, "changes_of_bonds_with_those_moves": {"Be#2–O#5": -1.14, "Be#2–O#4": 1.15}, "by_method_cm⁻¹": {"r²SCAN": 857, "HSE06": 866, "PBEsol": 844, "RPBE": 857}, "methods'_range_as_%_of_their_mean": 2.5}], "light_atoms_in_r²SCAN": [{"atom": "H#1", "neighbours_Å": {"O#3": 0.97}, "nearest_N_O_or_F_that_it_faces": "O#7, at 2.25 Å from it and 3.02 Å from O#3, with an angle of 136° at the H", "principal_axes": [{"axis": "-0.98 0.00 0.21", "force_constant_eV/Å²": 47.1, "own_wavenumber_cm⁻¹": 3566, "quartiles_cm⁻¹": [3670, 3670, 3670]}, {"axis": "0.21 0.00 0.98", "force_constant_eV/Å²": 3.0, "own_wavenumber_cm⁻¹": 900, "quartiles_cm⁻¹": [940, 940, 940]}, {"axis": "0.00 -1.00 0.00", "force_constant_eV/Å²": 1.37, "own_wavenumber_cm⁻¹": 607, "quartiles_cm⁻¹": [470, 680, 690]}], "harmonic_zero_point_energy_saved_by_D_meV": 89}, {"atom": "Be#2", "neighbours_Å": {"O#5": 1.601, "O#4": 1.601, "O#6": 1.696, "O#3": 1.931}, "principal_axes": [{"axis": "0.00 1.00 0.00", "force_constant_eV/Å²": 19.1, "own_wavenumber_cm⁻¹": 759, "quartiles_cm⁻¹": [620, 860, 860]}, {"axis": "1.00 0.00 -0.06", "force_constant_eV/Å²": 13.6, "own_wavenumber_cm⁻¹": 641, "quartiles_cm⁻¹": [480, 650, 740]}, {"axis": "-0.06 0.00 -1.00", "force_constant_eV/Å²": 5.61, "own_wavenumber_cm⁻¹": 411, "quartiles_cm⁻¹": [270, 360, 510]}]}], "bonds_by_method_Å": {"H#1–O#3": {"r²SCAN": 0.97, "HSE06": 0.965, "PBEsol": 0.985, "RPBE": 0.975}, "H#1···O#7": {"r²SCAN": 2.249, "HSE06": 2.277, "PBEsol": 2.233, "RPBE": 2.181}, "mean from Be#2 to O#5 and O#4": {"r²SCAN": 1.601, "HSE06": 1.603, "PBEsol": 1.61, "RPBE": 1.606}}, "host_crystal": {"primitive_cell_Å": ["0.0000 3.0398 0.0000", "-1.3888 0.0000 5.6410", "6.1283 -1.5199 0.0022"], "supercell_matrices": {"80 sites": [[-1, 1, -1], [2, 0, -1], [-3, -1, -1]]}}, "run_times": ["r²SCAN relaxation, force constants and local modes, in VASP, in the small cell (81 atoms): 3,651 s on 16 vCPUs (AMD EPYC).", "HSE06 relaxation and displacements, in VASP, in the small cell (81 atoms): 3,734 s on 32 vCPUs (Intel Xeon).", "PBEsol relaxation and displacements, in VASP, in the small cell (81 atoms): 711 s on 16 vCPUs (AMD EPYC).", "RPBE relaxation and displacements, in VASP, in the small cell (81 atoms): 723 s on 16 vCPUs (AMD EPYC).", "r²SCAN single point at another spin, in VASP, in the small cell (81 atoms): 315 s on 16 vCPUs (AMD EPYC)."]}